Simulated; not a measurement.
{"reaction": "W((CH3)3CN)2(N(CH3)2)2 + BH3 → WH((CH3)3CN)2(N(CH3)2) + BH2N(CH3)2", "what": "Exchange of ligands in the gas: N(CH3)2 on W changes places with H on the B of BH3.", "abbreviations": {"(CH3)3CN": "tert-butylimido, bound by N"}, "about": "One reaction of two uncharged molecules in the gas. The first is a precursor for atomic layer or chemical vapour deposition, a fragment of one or the product of its earlier exchanges, and the other a co-reactant, etchant, by-product or radical that it may meet. Such reactions run where doses overlap, and are only analogues of those on a surface. The reaction was listed by rule, so the same pair may react faster in another way, and its molecules may never have been made. Each is taken as a monomer, though some, such as BH3 and many of Al's, dimerise. Formulas show which atoms are joined, and no multiple bonds.", "method": {"program": "PySCF 2.15.1, in Gaussian basis sets with density fitting. Elements beyond Kr have scalar-relativistic core potentials, and lighter ones no relativity.", "search": "The learned potential OrbMol-v2 searched each molecule's shapes, conformers and spins. It sought the path from random guesses with the bonds half made, and by drawing the free molecules together, and followed each saddle down on both sides. Isomers of one complex are taken to interconvert freely.", "structures": "The lowest few forms of each molecule and the lowest path's saddles were relaxed in ωB97X-D3(BJ), in def2-TZVP with def2-SVP on C and H. So were that path's intermediates, and the reactants' complex and the deepest one where the potential binds them by over 34 kJ/mol, in one whole spin. That functional also gave the harmonic vibrations (by finite differences), the dipoles, the Mayer bond orders and the Hirshfeld charges, whose free atoms are spherical, spin-restricted Hartree–Fock ones.", "energies": "Single points on those structures in def2-TZVPD, with no counterpoise correction. ωB97M-V is the main method, and each molecule has the spin that is lowest in it. Open shells are unrestricted, and so is a singlet saddle, pair's complex or molecule with a partly filled d shell, where ωB97X-D3(BJ) finds that lower. Those states were tested for stability only in that functional, from which the others start. The d⁰ molecules of Cr, Ru and Os were tested too, unless a doubt says otherwise, but are taken as open shells only where all four functionals prefer that by 8 kJ/mol or more, since exact exchange favours it. Other singlet molecules are restricted and untested. r²SCAN has no exact exchange, and usually puts barriers too low. Spin–orbit coupling is left out, but for the levels of free O, OH and halogen atoms, which are from separate first-order PBE0 runs in our DFT code.", "thermal_terms": "Ideal gases at 1 bar, of rigid rotors with unscaled harmonic vibrations, each in one conformer. The entropy of modes under about 100 cm⁻¹ is damped by Grimme's formula. All the methods share these terms.", "rates": "Transition-state theory from the free reactants over each saddle, with Eckart's tunnelling. That is in series with their meeting, as hard spheres 5 Å across, and with the products' parting, by detailed balance with such a meeting (or for a single product, with its falling apart at kT/h). They're forward rates, in the limit of high pressure, with any complex in a steady state. An error of 10 kJ/mol changes one eightfold at 300 °C. The shared entropies' error can be tenfold too, and isn't in the spread."}, "known_errors": ["Against measurements on small molecules, ωB97M-V missed three of our five marks. Its reaction enthalpies are off by 7 kJ/mol on average (8%) in 27 cases with no transition metal, which passed, and by 20 (24%) in 14 with one, which missed. Its 16 rates of abstraction are off threefold on average, which passed. Its 12 other rates are off twentyfold, and their changes between like cases by 106%, which missed. The worst are its only two of transition metals: Ti(NMe2)4 with NH3 is ten million times too slow, for no known reason, and Fe(CO)4 with H2, which changes spin, 20,000 times too fast. Its 20 activation energies are off by 7 kJ/mol (42%), which missed. In that order CCSD(T), which lacks that Ti case, is off by 6%, 16%, elevenfold, eightfold and 21%. Four more cases have no calculated rate. Nearly all the rates are of silanes and germanes, and none is of Mo, W, Ru, Rh or Ir, nor of an exchange between centres, a silylation, an addition to an oxo or a transfer of O.", "In 47 random cases with a rate, most of them small, a separate search from other random starts gave one over ten times higher in 1 (2%), by 300,000 times, and over ten times lower in 2.", "DFT refines only the potential's lowest saddle for a stage, unless that fails. "], "molecules": {"W((CH3)3CN)2(N(CH3)2)2": {"spin": "singlet", "reacting_bonds": ["W–N 1.97 Å, order 1.06"], "charges_e": ["W +0.65"], "dipole_D": 0.29, "symmetry_number": 2}, "BH3": {"spin": "singlet", "reacting_bonds": ["B–H 1.20 Å, order 0.98"], "charges_e": ["B +0.18"], "dipole_D": 0.0, "symmetry_number": 6}, "WH((CH3)3CN)2(N(CH3)2)": {"spin": "singlet", "reacting_bonds": ["W–H 1.73 Å, order 0.99"], "charges_e": ["W +0.55"], "dipole_D": 2.24, "symmetry_number": 1}, "BH2N(CH3)2": {"spin": "singlet", "reacting_bonds": ["B–N 1.39 Å, order 1.45"], "charges_e": ["B +0.10"], "dipole_D": 2.03, "symmetry_number": 2}}, "reaction_enthalpy_at_298_K_kJ_mol": {"ωB97M-V": -108.7, "PW6B95-D3(BJ)": -107.3, "PBE0-D3(BJ)": -105.0, "r²SCAN-D4": -102.6, "range": "6.1 kJ/mol, 6% of their mean size", "signs": "agree"}, "of_which_zero_point_kJ_mol": 12.4, "reaction_entropy_at_298_K_J_mol_K": 14.3, "ωB97M-V_reaction_free_energy_at_1_bar_kJ_mol": {"100 °C": -114.9, "200 °C": -117.5, "300 °C": -120.1, "400 °C": -122.8}, "paths": [{"whole_spin": "singlet", "tries": 124, "path": "The lowest found. A lower one may exist.", "stages": [{"no_barrier": "On the potential the free reactants can fall together into an intermediate with both the old and the new bonds with no barrier. ωB97X-D3(BJ) single points at 24 places on that approach, from +7 to -178 kJ/mol over those molecules in their lowest spins, show none over 4 kJ/mol, though one between two of them wouldn't show, and that functional and basis tend to bind more than ωB97M-V does."}, {"saddle_between": "an intermediate with both the old and the new bonds and the products' complex, by descents on the potential, whose saddle is like this one", "imaginary_mode_cm-1": "112i", "enthalpy_over_the_free_reactants_at_298_K_kJ_mol": {"ωB97M-V": -98.8, "PW6B95-D3(BJ)": -101.3, "PBE0-D3(BJ)": -101.2, "r²SCAN-D4": -96.8, "range": "4.5 kJ/mol, 5% of their mean size", "signs": "agree"}, "of_which_zero_point_kJ_mol": 16.4, "entropy_at_298_K_J_mol_K": -176.5, "parting": ["W–N 2.99 Å, order 0.05", "B–H 1.94 Å, order 0.14"], "forming": ["W–H 1.75 Å, order 0.86", "B–N 1.42 Å, order 1.22"], "other_bonds_between_the_two": ["W–B 3.04 Å, order 0.14"], "charge_on_the_first_reactants_atoms_e": 0.15, "structure_Å": "W 0.00 0.00 0.00; C -0.23 -3.57 2.10; H 0.28 -4.43 2.57; H -0.86 -3.08 2.86; H -0.87 -3.95 1.29; C 0.80 -2.58 1.55; C 1.66 -3.25 0.47; H 1.02 -3.60 -0.36; H 2.39 -2.54 0.06; H 2.20 -4.12 0.88; C 1.69 -2.04 2.68; H 2.41 -1.31 2.29; H 2.24 -2.86 3.16; H 1.07 -1.54 3.44; N 0.09 -1.46 0.96; C 3.85 0.27 -0.02; H 3.64 0.95 0.82; H 3.75 -0.76 0.33; H 4.90 0.43 -0.34; C 2.89 0.55 -1.19; C 3.13 -0.44 -2.33; H 4.16 -0.34 -2.73; H 2.42 -0.25 -3.15; H 2.99 -1.47 -1.99; C 3.06 2.00 -1.68; H 4.09 2.16 -2.07; H 2.88 2.71 -0.86; H 2.35 2.21 -2.49; N 1.54 0.39 -0.72; C -3.15 -1.29 1.25; H -2.67 -0.92 2.17; H -4.22 -1.44 1.46; H -2.69 -2.25 0.99; N -2.97 -0.35 0.15; C -3.55 0.96 0.40; H -4.65 0.90 0.49; H -3.30 1.65 -0.42; H -3.16 1.39 1.34; C -0.79 1.53 2.52; H -1.08 0.51 2.84; H -1.62 2.22 2.78; H 0.09 1.84 3.11; N -0.52 1.55 1.10; C -0.15 2.88 0.64; H 0.74 3.27 1.17; H 0.07 2.88 -0.44; H -0.98 3.59 0.80; B -2.69 -0.79 -1.17; H -0.82 -0.41 -1.49; H -2.89 -0.03 -2.08; H -2.51 -1.96 -1.37"}], "lowest_complexes_found": [{"what": "the products' complex", "enthalpy_over_the_free_reactants_at_298_K_kJ_mol": {"ωB97M-V": -210.9, "PW6B95-D3(BJ)": -198.2, "PBE0-D3(BJ)": -205.4, "r²SCAN-D4": -193.1, "range": "17.8 kJ/mol, 9% of their mean size", "signs": "agree"}, "entropy_at_298_K_J_mol_K": -198.9, "parting": ["W–N 2.23 Å, order 0.50", "B–H 3.77 Å, order 0.00"], "forming": ["W–H 1.73 Å, order 0.94", "B–N 1.58 Å, order 0.76"], "other_bonds_between_the_two": ["N–B 1.60 Å, order 0.74"], "charge_on_the_first_reactants_atoms_e": 0.29}, {"what": "the reactants' complex", "enthalpy_over_the_free_reactants_at_298_K_kJ_mol": {"ωB97M-V": -164.8, "PW6B95-D3(BJ)": -172.8, "PBE0-D3(BJ)": -177.5, "r²SCAN-D4": -171.7, "range": "12.7 kJ/mol, 7% of their mean size", "signs": "agree"}, "entropy_at_298_K_J_mol_K": -180.0, "parting": ["W–N 2.16 Å, order 0.50", "B–H 1.24 Å, order 0.80"], "forming": ["W–H 2.27 Å, order 0.15", "B–N 1.56 Å, order 0.87"], "other_bonds_between_the_two": ["W–B 2.41 Å, order 0.24", "W–H 2.28 Å, order 0.14"], "charge_on_the_first_reactants_atoms_e": 0.22}, {"what": "an intermediate with both the old and the new bonds", "enthalpy_over_the_free_reactants_at_298_K_kJ_mol": {"ωB97M-V": -154.8, "PW6B95-D3(BJ)": -159.9, "PBE0-D3(BJ)": -167.7, "r²SCAN-D4": -162.7, "range": "12.9 kJ/mol, 8% of their mean size", "signs": "agree"}, "entropy_at_298_K_J_mol_K": -171.4, "parting": ["W–N 2.16 Å, order 0.51", "B–H 1.29 Å, order 0.68"], "forming": ["W–H 1.95 Å, order 0.29", "B–N 1.57 Å, order 0.74"], "other_bonds_between_the_two": ["W–B 2.56 Å, order 0.23"], "charge_on_the_first_reactants_atoms_e": 0.25}]}], "rates": {"°C": [100, 200, 300, 400], "log10_rate_constant_cm3_per_molecule_and_s": {"ωB97M-V": [-9.2, -9.2, -9.1, -9.1], "PW6B95-D3(BJ)": [-9.2, -9.2, -9.1, -9.1], "PBE0-D3(BJ)": [-9.2, -9.2, -9.1, -9.1], "r²SCAN-D4": [-9.2, -9.2, -9.1, -9.1], "range": [0.0, 0.0, 0.0, 0.0]}, "ωB97M-V_log10_chance_per_collision": [0.0, 0.0, 0.0, 0.0], "ωB97M-V_limited_at_300_°C_by": "the reactants' meeting, so this is only a ceiling, and the need to line up can make the real rate far lower", "ωB97M-V_tunnelling_factor_at_the_highest_saddle": [1.0, 1.0, 1.0, 1.0]}, "doubts": ["Some of these results are doubtful; see the notes after them."], "notes_on_the_results": {"doubts": ["Its highest saddle lies below the free reactants in electronic energy, where transition-state theory overstates the rate."]}, "run_times": ["search over shapes, conformers and spins, with the learned potential OrbMol-v2, 2 runs (39 to 47 atoms): 210 to 465 s each on 16 vCPUs (AMD EPYC).", "ωB97X-D3(BJ) relaxations and vibrations, and single points in four functionals, in PySCF (47 atoms): 10,201 s on 32 vCPUs (AMD EPYC).", "search over shapes, conformers and spins, with the learned potential OrbMol-v2, 2 runs (4 to 12 atoms): 12 to 28 s each on 4 vCPUs (AMD EPYC).", "ωB97X-D3(BJ) relaxations and vibrations, and single points in four functionals, in PySCF, 2 runs (4 to 12 atoms): 14 to 255 s each on 4 vCPUs (AMD EPYC).", "ωB97X-D3(BJ) relaxations and vibrations, and single points in four functionals, in PySCF (39 atoms): 7,433 s on 16 vCPUs (AMD EPYC).", "search for a reaction's path, with the learned potential OrbMol-v2 (51 atoms): 4,475 s on 16 vCPUs (AMD EPYC).", "ωB97X-D3(BJ) single points along a path, in PySCF (51 atoms): 1,918 s on 32 vCPUs (AMD EPYC).", "ωB97X-D3(BJ) saddle search and vibrations, and single points in four functionals, in PySCF (51 atoms): 16,479 s on 32 vCPUs (Intel Xeon).", "ωB97X-D3(BJ) relaxation of a complex, its vibrations, and single points in four functionals, in PySCF, 3 runs (51 atoms): 17,564 to 17,937 s each on 32 vCPUs (AMD EPYC, Intel Xeon)."]}